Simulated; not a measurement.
{"series": "The size of Ag on a site of Zn in crystals with a gap, at the charge 0", "what_changes": "the host", "about": "These values are gathered from the members' own records, and the series may have further members that aren't given here. A pair of members is compared in the methods that have both. The methods disagree on it if two put it in opposite orders, each by more than any stated margin, and it's otherwise too close to tell if one is within that margin. Signs are counted likewise. A percentage is null where the mean size is within the margin. Agreement between methods doesn't show that they're right.", "quantities": [{"quantity": "the relaxation volume, in Å³", "methods_and_checks": ["Plane-wave PAW DFT, from supercells' stresses, with each method on its own lattice. Against measurements, and as a share of their mean size, HSE06 missed the volumes of 12 dopants in Si, Ge, GaAs and diamond by 20% on average, the pressure shifts of 16 levels in Si, Ge, GaAs and InP by 19%, and the traceless dipoles of 6 defects in Si and diamond by 26%, with every clear sign right. Most of those levels' shifts are largely the band's own. No other host was checked, and so no oxide or nitride."], "members": [{"member": "wurtzite ZnO", "HSE06": 7.1, "DD-r²SCAN": 6.9, "HSEsol": 6.6}, {"member": "zinc-blende ZnS", "HSE06": 6.3, "DD-r²SCAN": 6.4, "r²SCAN": 6.4}, {"member": "zinc-blende ZnSe", "HSE06": 6.6, "DD-r²SCAN": 6.6, "r²SCAN": 6.6}], "agreement": {"margin": 0.7, "all methods": {"on_each_member's_sign": {"agree": 3, "disagree": 0}, "on_each_pair's_order": {"agree": 0, "disagree": 0, "too_close_to_tell": 3}}, "DD-r²SCAN against HSE06": {"on_each_member's_sign": {"agree": 3, "disagree": 0}, "on_each_pair's_order": {"agree": 0, "disagree": 0, "too_close_to_tell": 3}, "mean_difference": -0.0333, "mean_absolute_difference_as_percent_of_the_mean_size": 1.5, "mean_absolute_difference_in_changes_between_members_as_percent_of_their_mean_size": null}, "r²SCAN against HSE06": {"on_each_member's_sign": {"agree": 2, "disagree": 0}, "on_each_pair's_order": {"agree": 0, "disagree": 0, "too_close_to_tell": 1}, "mean_difference": 0.05, "mean_absolute_difference_as_percent_of_the_mean_size": 0.8, "mean_absolute_difference_in_changes_between_members_as_percent_of_their_mean_size": null}}}]}